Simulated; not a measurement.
{"property": "local vibrational modes of a defect", "host": "orthorhombic Si₂N₂O", "formula": "Si2N2O", "defect": "C on a site of N paired with N on a site of O", "symbol": "C_N–N_O", "charge": "+2", "space_group_of_the_host": "Cmc2_1", "series": ["Local modes of C on a site of N paired with another defect, in orthorhombic Si₂N₂O", "Local modes of C_N–N_O in orthorhombic Si₂N₂O, by charge", "Local modes of C_N–N_O(+2) across hosts"], "method": "Every value is calculated by DFT, and not measured, in the plane-wave PAW program VASP 6.6.1, and is in the meta-GGA r²SCAN unless it's under another method's name. The cell has 80 sites, on the lattice of r²SCAN in our DFT code, with one mean-value k-point, a cutoff of 500 eV and the PAW files C_GW_new, N_GW_new, O_GW_new and Si. Its charge has a uniform background, and its forces no correction for that. Each run began with a rough one in PBEsol, from neutral atoms, whose mismatch in charge can set off a BRMIX warning there. The form and spin that it starts from were the lowest at this charge in HSE06, in a search of many sites, shapes and spins in our DFT code, on an earlier build, in which this charge is stable for some Fermi levels. That leaves out states whose carrier spreads into the host's bands. Such a search misses a lower form in about 4% of cases. r²SCAN relaxed that start, and moved each light atom (N#2 and C#1) by ±0.02 Å along three axes. The other force constants began as the perfect supercell's in r²SCAN, with guessed springs for new bonds. Those that a local mode needs were then calculated, by further moves along it, until at least 95% of it lay along calculated moves. That analysis is by our own code. To compare methods, the screened hybrid HSE06 and the GGAs PBEsol and RPBE were each set to relax the defect in that cell, and to move it there along the highest of those modes, up to three (only the highest of a degenerate set), allowing for a small change in their shape. All keep that one lattice. Each method's own would change its values. There is no dispersion term, spin–orbit coupling, temperature or zero-point expansion of the lattice.", "lab_check": "For modes of heavier atoms, r²SCAN passed a check against 45 measured lines in semiconductors, with none in an oxide. It found no mode for one. Its harmonic values of the rest were 2.0% off on average and 9% at worst, and its changes between defects in one host were 8% off, with the right sign in 269 of the 270 that were over 3%. HSE06 was about 2% off, and PBEsol and RPBE 3 to 4% too low. Over both H and heavier atoms, 45 isotope shifts were 4.6% off. Most of the measured lines were read in abstracts, reviews and tables, and no mode in a gap of the host's bands was among them.", "known_error": "In 95 defects in oxides, nitrides and other crystals with wide gaps, a cell of about twice this size changed local modes by 0.5% on average and 2.6% at most, but for one that relaxed otherwise. A 2×2×2 k-mesh changed those of about 120 defects by 0.2% on average and 3% at most. Harder PAW files at 950 eV changed 115 defects' modes by 0.5% on average and 7% at most. Moving every atom changed three defects' by at most 0.2%. A mode near a band's edge can count as local in one cell and not in another, and one can be missed if it's weakly localised, above all in a gap, or if it lies mostly on a displaced neighbour. Under 1,000 cm⁻¹ HSE06's values, which come from its forces, are now and then rough. ", "definitions": "A local mode here lies outside the perfect crystal's phonon bands (over 1% above their top, or in a gap and 2.5% clear of them), and has at least 30% of its kinetic energy on the light atoms and their neighbours. The defect's other atoms may have modes of their own, which are given apart, and only where they were calculated and lie over 2% above the bands. The point group is that of the atoms within about 3 Å of the defect, to 0.05 Å. Modes that it makes degenerate are given as one, at their mean, since the cell's shape and its k-points can split them, and can lower the point group too. Wavenumbers are harmonic unless they're called anharmonic, and are for each element's commonest isotope. Whether a mode shows in infrared absorption or Raman scattering isn't calculated. A light atom's force constants and own wavenumbers are with every other atom held, along its three principal axes, and aren't lines of a spectrum. Its quartiles are those of the wavenumbers among which its kinetic energy along that axis is shared once all atoms move. Inside the host's bands these are rough, since they rest mostly on the perfect crystal's force constants, and are no sharp lines. A small v is a vacancy.", "notes": ["In the search this charge was not stable in r²SCAN, so it may not occur in equilibrium.", "HSE06 has no values, as by our test it relaxed to another structure, or put the unpaired electrons elsewhere.", "RPBE has no values, as by our test it relaxed to another structure, or put the unpaired electrons elsewhere."], "structure_in_r²SCAN": {"shape": "One C lies 0.91 Å from a 3-fold site of N, with 1 N at 1.33 Å and 2 Si at 1.80 to 1.91 Å. One N lies 0.77 Å from a 2-fold site of O, with 1 C at 1.33 Å and 2 Si at 1.77 to 1.86 Å. Those two atoms are 1.33 Å apart.", "point_group": "C1", "atoms_Å": {"C#1": "0.000 0.000 0.000", "N#2": "-0.843 -0.359 0.965", "Si#3": "0.815 -0.292 1.573", "Si#4": "-2.673 -0.212 1.265", "Si#5": "0.182 1.545 -1.113"}, "largest_force_left_eV/Å": 0.006}, "electrons_in_r²SCAN": {"net_spin_μB": 0, "least_gap_within_one_spin_at_the_k_point_eV": 1.78, "energies_of_other_net_spins_above_it_unrelaxed_eV": {"2 μB": 1.36}}, "top_of_the_host's_phonon_bands_in_r²SCAN": "1209 cm⁻¹, from the force constants of a perfect cell of 160 sites. Those lack the long-range field of the longest longitudinal optical waves, which may lie higher, or in a gap. Without that field a gap among the optical bands can also close, and a mode in it then isn't listed.", "local_modes": [{"r²SCAN_wavenumber_cm⁻¹": 1424, "degeneracy": 1, "lies": "18% above the host's phonon bands", "motion": "It mainly stretches N#2–C#1.", "shares_of_its_kinetic_energy": {"C#1": 0.56, "N#2": 0.42, "Si#3": 0.02}, "moves_for_a_longest_of_1": {"C#1": "0.47 0.36 -0.81", "N#2": "-0.60 -0.19 0.50", "Si#3": "0.10 -0.02 0.08"}, "changes_of_bonds_with_those_moves": {"C#1–N#2": 1.77, "N#2–Si#3": 0.51, "N#2–Si#4": -0.66, "C#1–Si#3": 0.67, "C#1–Si#5": -0.86}, "isotopes_in_r²SCAN": [{"change": "¹⁵N in place of ¹⁴N at N#2", "wavenumber_cm⁻¹": 1405, "shift_cm⁻¹": -19.7}, {"change": "¹³C in place of ¹²C at C#1", "wavenumber_cm⁻¹": 1394, "shift_cm⁻¹": -30.6}, {"change": "³⁰Si in place of ²⁸Si at Si#3", "wavenumber_cm⁻¹": 1423, "shift_cm⁻¹": -0.9}], "by_method_cm⁻¹": {"r²SCAN": 1424, "PBEsol": 1373}, "methods'_range_as_%_of_their_mean": 3.7}, {"r²SCAN_wavenumber_cm⁻¹": 811, "degeneracy": 1, "lies": "in the gap between the host's phonon bands, from 768 to 890 cm⁻¹, but so near them that the longest longitudinal optical waves, which the cell lacks, may reach it", "motion": "It mainly stretches Si#3–N#2.", "shares_of_its_kinetic_energy": {"N#2": 0.46, "Si#3": 0.21, "C#1": 0.05, "Si#4": 0.03}, "moves_for_a_longest_of_1": {"C#1": "-0.31 -0.18 0.06", "N#2": "-0.77 0.15 -0.62", "Si#3": "0.37 0.00 0.30", "Si#4": "0.11 -0.03 0.12", "Si#5": "0.01 0.07 -0.02"}, "changes_of_bonds_with_those_moves": {"C#1–N#2": -0.3, "N#2–Si#3": 1.38, "N#2–Si#4": -0.76, "C#1–Si#3": 0.49, "C#1–Si#5": 0.28}, "isotopes_in_r²SCAN": [{"change": "¹⁵N in place of ¹⁴N at N#2", "wavenumber_cm⁻¹": 798, "shift_cm⁻¹": -12.9}, {"change": "¹³C in place of ¹²C at C#1", "wavenumber_cm⁻¹": 809, "shift_cm⁻¹": -1.7}, {"change": "³⁰Si in place of ²⁸Si at Si#3", "wavenumber_cm⁻¹": 805, "shift_cm⁻¹": -5.9}], "by_method_cm⁻¹": {"r²SCAN": 811, "PBEsol": 786}, "methods'_range_as_%_of_their_mean": 3.1}], "light_atoms_in_r²SCAN": [{"atom": "N#2", "neighbours_Å": {"C#1": 1.331, "Si#3": 1.768, "Si#4": 1.86}, "principal_axes": [{"axis": "-0.85 -0.20 0.49", "force_constant_eV/Å²": 54.1, "own_wavenumber_cm⁻¹": 1025, "quartiles_cm⁻¹": [410, 890, 1420]}, {"axis": "-0.53 0.22 -0.82", "force_constant_eV/Å²": 24.4, "own_wavenumber_cm⁻¹": 688, "quartiles_cm⁻¹": [430, 810, 810]}, {"axis": "-0.06 0.95 0.29", "force_constant_eV/Å²": 8.56, "own_wavenumber_cm⁻¹": 408, "quartiles_cm⁻¹": [300, 380, 470]}]}, {"atom": "C#1", "neighbours_Å": {"N#2": 1.331, "Si#3": 1.795, "Si#5": 1.913}, "principal_axes": [{"axis": "-0.34 -0.41 0.85", "force_constant_eV/Å²": 56.2, "own_wavenumber_cm⁻¹": 1129, "quartiles_cm⁻¹": [480, 1420, 1420]}, {"axis": "-0.94 0.10 -0.33", "force_constant_eV/Å²": 22.7, "own_wavenumber_cm⁻¹": 718, "quartiles_cm⁻¹": [410, 750, 900]}, {"axis": "-0.05 0.91 0.41", "force_constant_eV/Å²": 11.2, "own_wavenumber_cm⁻¹": 504, "quartiles_cm⁻¹": [410, 520, 590]}]}], "bonds_by_method_Å": {"C#1–N#2": {"r²SCAN": 1.331, "PBEsol": 1.336}}, "host_crystal": {"primitive_cell_Å": ["0.0000 0.0000 4.8559", "4.4423 2.7505 0.0000", "-4.4423 2.7505 0.0000"], "supercell_matrices": {"80 sites": [[0, 2, 0], [1, -1, -2], [-2, 1, 0]]}}, "run_times": ["r²SCAN relaxation, force constants and local modes, in VASP, in the small cell (80 atoms): 2,016 s on 16 vCPUs (Intel Xeon).", "HSE06 relaxation and displacements, in VASP, in the small cell (80 atoms): 3,501 s on 32 vCPUs (AMD EPYC).", "PBEsol relaxation and displacements, in VASP, in the small cell (80 atoms): 692 s on 16 vCPUs (AMD EPYC).", "RPBE relaxation and displacements, in VASP, in the small cell (80 atoms): 654 s on 16 vCPUs (Intel Xeon).", "r²SCAN single point at another spin, in VASP, in the small cell (80 atoms): 98 s on 16 vCPUs (Intel Xeon)."]}